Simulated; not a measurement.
{"material": "amorphous Si₇₅Ta₁₆La₉ oxide", "family": "silicate, aluminate and oxynitride glasses", "design": {"Al": 0, "Mg": 0, "Sr": 0, "La": 9, "Y": 0, "Sc": 0, "Ta": 16, "Ti": 0, "nitrogen": 0}, "nominal_atomic_percent": {"Si": 24.71, "Ta": 5.27, "La": 2.96, "O": 67.05}, "method": "One small cell of this glass, which a learned potential quenched from the melt. r²SCAN in the DFT code relaxed the atoms without spin, in a cell whose volume the potential had set, and HSE06 was run on the result. A gap lies between a cell's highest filled and lowest empty levels at Γ, so tail and defect states count. The formation energy is from the elements' crystals and O₂ and N₂ molecules, with no correction. The quench is many orders of magnitude faster than any real melt's, and the glass has no hydrogen or pores, so a deposited film may be denser or lighter. This composition may crystallise or unmix when it is really melted.", "check_against_measurements": "None of these values has been checked against measurements.", "atoms_in_the_cell": {"La": 3, "O": 55, "Si": 19, "Ta": 5}, "shows_crystalline_order": false, "formation_energy_ev_per_atom": -2.99, "r2scan_gap_ev": 4.007, "hse06_gap_ev": 5.179, "relaxation": {"converged": true, "steps": 11, "energy_change_ev": -0.237, "largest_force_left_ev_per_angstrom": 0.031}, "structure_from_the_learned_potential": {"cubic_cell_side_angstrom": 10.862, "positions_angstrom": {"La": [[10.417, 8.611, 7.84], [4.895, 5.846, 4.413], [1.564, 7.571, 0.186]], "O": [[2.26, 3.524, 5.426], [1.694, 8.065, 8.645], [10.386, 2.438, 1.867], [7.944, 8.548, 0.762], [10.043, 7.206, 1.642], [7.22, 10.754, 3.929], [2.125, 0.226, 9.572], [9.871, 4.442, 0.273], [6.224, 4.299, 2.547], [2.296, 9.487, 0.843], [5.977, 6.369, 8.891], [1.928, 2.016, 7.63], [4.481, 3.348, 0.866], [4.249, 1.58, 8.847], [6.996, 2.453, 4.626], [0.155, 6.105, 7.964], [7.58, 0.315, 6.953], [10.144, 8.08, 10.12], [6.58, 7.198, 4.428], [8.399, 8.077, 6.774], [2.417, 9.462, 4.86], [3.309, 7.18, 3.866], [1.613, 5.596, 1.238], [4.939, 10.477, 5.292], [7.092, 10.184, 9.769], [0.017, 3.632, 7.035], [10.731, 5.083, 3.078], [9.717, 10.708, 8.379], [9.107, 5.319, 6.27], [8.924, 4.489, 8.746], [2.277, 4.602, 7.85], [7.132, 3.999, 0.023], [9.2, 6.951, 4.141], [6.494, 5.523, 6.383], [1.767, 7.232, 6.066], [4.572, 3.12, 4.058], [8.696, 0.433, 1.844], [0.334, 0.324, 0.662], [2.444, 3.054, 2.752], [6.3, 1.73, 2.274], [5.432, 8.299, 10.623], [9.067, 1.533, 10.42], [3.06, 10.695, 7.096], [8.242, 6.295, 10.616], [6.885, 2.104, 8.754], [5.358, 1.935, 6.551], [5.287, 5.828, 0.578], [6.235, 10.238, 1.437], [4.139, 6.242, 6.941], [3.495, 6.635, 9.599], [1.768, 3.22, 0.314], [0.769, 7.672, 3.636], [5.15, 4.013, 8.151], [2.992, 1.101, 1.061], [2.884, 1.111, 4.644]], "Si": [[6.081, 2.872, 3.381], [2.076, 7.891, 4.587], [9.986, 4.898, 7.55], [5.799, 4.334, 0.917], [1.926, 0.086, 0.333], [6.629, 9.291, 0.202], [8.499, 4.73, 10.303], [3.016, 2.7, 1.189], [9.849, 1.192, 0.965], [3.332, 10.636, 5.489], [7.165, 0.324, 2.368], [2.863, 0.902, 8.317], [5.435, 2.416, 8.098], [10.427, 6.681, 3.159], [5.457, 5.508, 7.622], [1.613, 3.428, 6.964], [2.99, 2.659, 4.255], [5.026, 6.798, 10.148], [9.097, 7.534, 0.337]], "Ta": [[6.509, 0.725, 5.536], [8.143, 0.631, 8.944], [2.323, 6.508, 7.789], [7.985, 6.748, 5.6], [0.431, 4.134, 1.439]]}}, "structure_relaxed_by_dft": {"cubic_cell_side_angstrom": 10.862, "positions_angstrom": {"La": [[10.323, 8.641, 7.902], [4.955, 5.793, 4.46], [1.533, 7.601, 0.16]], "O": [[2.285, 3.496, 5.384], [1.647, 8.078, 8.574], [10.36, 2.425, 1.846], [7.89, 8.493, 0.851], [10.018, 7.19, 1.676], [7.23, 10.787, 3.946], [2.092, 0.223, 9.54], [9.869, 4.474, 0.308], [6.225, 4.293, 2.538], [2.326, 9.504, 0.825], [5.976, 6.413, 8.914], [1.869, 1.984, 7.561], [4.48, 3.346, 0.859], [4.164, 1.67, 8.838], [6.987, 2.501, 4.643], [0.186, 6.071, 8.054], [7.496, 0.327, 6.965], [10.114, 8.177, 10.182], [6.692, 7.044, 4.298], [8.314, 8.124, 6.747], [2.428, 9.403, 4.933], [3.435, 7.195, 3.875], [1.524, 5.627, 1.205], [4.941, 10.48, 5.295], [7.141, 10.128, 9.814], [0.02, 3.635, 6.985], [10.707, 5.094, 3.129], [9.642, 10.752, 8.328], [9.132, 5.372, 6.341], [8.959, 4.432, 8.773], [2.304, 4.583, 7.784], [7.137, 4.032, 0.02], [9.374, 7.086, 4.273], [6.519, 5.593, 6.423], [1.8, 7.106, 6.003], [4.576, 3.025, 3.997], [8.727, 0.341, 1.831], [0.338, 0.324, 0.622], [2.423, 3.024, 2.734], [6.408, 1.744, 2.239], [5.393, 8.302, 10.654], [9.011, 1.489, 10.448], [3.088, 10.696, 7.106], [8.292, 6.318, 10.555], [6.798, 2.072, 8.769], [5.309, 1.96, 6.549], [5.259, 5.821, 0.565], [6.222, 10.244, 1.46], [4.144, 6.284, 6.972], [3.468, 6.641, 9.594], [1.742, 3.245, 0.335], [0.906, 7.636, 3.546], [5.159, 4.057, 8.146], [3.013, 1.108, 1.004], [2.852, 1.063, 4.639]], "Si": [[6.104, 2.854, 3.356], [2.161, 7.841, 4.56], [10.018, 4.883, 7.578], [5.794, 4.335, 0.912], [1.932, 0.087, 0.308], [6.613, 9.263, 0.252], [8.521, 4.742, 10.308], [2.998, 2.702, 1.159], [9.857, 1.168, 0.978], [3.337, 10.615, 5.499], [7.202, 0.302, 2.378], [2.827, 0.918, 8.294], [5.383, 2.451, 8.086], [10.478, 6.704, 3.186], [5.469, 5.56, 7.637], [1.62, 3.417, 6.915], [2.995, 2.603, 4.223], [4.993, 6.806, 10.146], [9.087, 7.546, 0.384]], "Ta": [[6.475, 0.766, 5.54], [8.103, 0.64, 8.981], [2.292, 6.512, 7.758], [8.034, 6.76, 5.596], [0.41, 4.16, 1.495]]}}, "run_times": ["a learned potential's quench at 7 K/ps in LAMMPS, 4 melts to a run, 4 runs (398 to 400 atoms): 2,519 to 2,548 s each on 4 vCPUs (Intel Xeon).", "a learned potential's quench of 6 small cells in LAMMPS (79 atoms): 148 s on 4 vCPUs (Intel Xeon).", "r²SCAN relaxation, 6 runs (79 to 82 atoms): 47 to 91 s each on 16 vCPUs (AMD EPYC, Intel Xeon).", "r²SCAN single point, 6 runs (79 to 82 atoms): 8 to 14 s each on 16 vCPUs (AMD EPYC, Intel Xeon).", "HSE06 single point, 6 runs (79 to 82 atoms): 11 to 41 s each on 16 vCPUs (AMD EPYC, Intel Xeon)."]}